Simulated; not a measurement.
{"subject": "Diffusion of Sb in place of Si, with one Si vacancy, along the coincidence interface of tetragonal MoSi2(110) with N-terminated TiN(111)", "series": ["Vacancies, alone or with a guest, diffusing along the coincidence interface of tetragonal MoSi2(110) with N-terminated TiN(111), in which the moving element changes", "Diffusion of Sb in place of Si, with one Si vacancy, along interfaces of MoSi2 (C11b), in which the liner or cap changes"], "method": "Plane-wave PAW r²SCAN, at a cutoff of 510 eV, with no spin–orbit coupling, zero-point energy, tunnelling or entropy. The periodic cell has 141 sites and one defect, 9.0 Å from its images. Its size is fixed, as are the atoms at its second interface, 14.2 Å away through the MoSi2 and 9.4 Å on the other side. The perfect crystal's cell has 81 sites, and meshes that are about as dense. The perfect crystal's lowest form was also relaxed in r²SCAN in a cell of 432 sites. That changes its lowest energy by -0.36 eV in r²SCAN, -0.29 eV in PBEsol and -0.30 eV in RPBE, and the segregation energies count from there. The perfect crystal's barriers are still the smaller cell's. A learned potential proposed the defect's forms and the hops between them, some of several atoms at once, from 4.5 Å into the MoSi2, where heights are negative, to 1.0 Å beyond the interface. The guest wasn't tried on the sites of the TiN or inside that, where it may lie lower. An optimiser of ours then relaxed on r²SCAN's forces the forms that might be lowest, and the forms and saddles of the lowest routes, aiming at 0.03 eV/Å, on 6 k-points and with a Gaussian smearing of 0.25 eV. Those runs had no spin. It passed by those of the host's hops that the potential, corrected by the case's DFT results, put about 0.3 eV or more under their route's top. Hops in which atoms pass from site to site in a ring round the cell, or that take an antisite about half its width from the rest of the defect, were left out. Each relaxed hop was traced from end to end, in steps that move no atom by more than about 1 Å, so a short one may have no points but its ends and its top. No frequencies were calculated. Each energy is a single point on 35 k-points, with a search for lower electronic states, extrapolated from a smearing of 0.15 eV. There the program solves a few k-points and interpolates to the rest, and the search's trials take a coarser mesh. The other methods are such single points on r²SCAN's deciding structures, on 35 k-points, scaled to their own volume of MoSi2: PBEsol (480 eV, lengths × 0.9978) and RPBE (480 eV, lengths × 1.0101). Lengths, charges and moments are r²SCAN's. A route is a chain of hops that carries Sb on without end, at least partly along the named direction, and its migration barrier is its highest point over that defect's lowest form. A guest and its vacancy or extra atom travel together, within about half the cell's width, so routes on which they part are left out. Of the host's atoms only Si was sent from site to site, so forms and routes with antisites weren't sought, though any that turned up count. They could raise or lower the barrier. Each migration barrier counts from the lowest state in its own cell, so where the interface binds the mover it can have a higher one than the crystal and still carry more.", "known_errors": "In random cases without a gap, a second search, twice as hard and on another potential, changed the easiest direction's value by 0.03 eV on average (2% of the mean value), and by over 0.1 eV in 4 of 32, and the other direction's by 0.02 eV on average (1% of the mean value), and by over 0.1 eV in 3 of 32. In tests, mostly of metals' grain boundaries, a new search in a cell of about twice the area changed the easiest direction's value by 0.15 eV on average (8% of the mean value), and by over 0.1 eV in 7 of 12, and the other direction's by 0.13 eV on average (6% of the mean value), and by over 0.1 eV in 3 of 11. One ordered boundary or interface at 0 K isn't a real one, which is more disordered and has many routes. In MoSi2 and WSi2 a defect's energy can converge slowly with the cell's size. So a weak binding's sign may differ at a lower coverage. ", "lab_check": "This sort missed its lab check, of activation energies along wires' interfaces. Differences between liners or caps were off by 0.39 eV, or 128% of their measured size. Real liners and caps are often amorphous, and ours are crystals.", "clean_interface": {"method": "r²SCAN", "surface_cells_of_wire_and_partner": [4, 9], "angle_between_their_shortest_lattice_vectors_deg": 0.1, "wire_strain_percent": 0, "partner_principal_strains_percent": [0.9, 0.6], "wire_thickness_A": 14.2, "partner_thickness_A": 9.4, "wire_atoms_in_a_full_layer": 12, "wire_atoms_added_at_the_interface": 6, "wires_outer_layers": [{"atoms": 6, "spacing_from_the_partners_first_layer_A": 0.97}, {"atoms": 12, "spacing_from_the_partners_first_layer_A": 3.25}], "pairs_across_the_interface": {"Mo-N": {"shortest_A": 2.11, "within_2.7_A": {"pairs_per_nm2": 8.5, "mean_A": 2.15}}, "Mo-Ti": {"shortest_A": 2.66, "within_3.77_A": {"pairs_per_nm2": 8.5, "mean_A": 2.81}}, "Si-N": {"shortest_A": 1.81, "within_2.18_A": {"pairs_per_nm2": 16.9, "mean_A": 1.86}}, "Si-Ti": {"shortest_A": 2.41, "within_3.25_A": {"pairs_per_nm2": 14.1, "mean_A": 2.8}}}, "work_of_separation_J_m2": 3.15, "parted_face": "The faces keep the interface's own arrangement or number of atoms, so they aren't both perfect.", "work_of_adhesion_against_a_perfect_face_J_m2": 2.27, "work_of_parting_one_layer_within_the_wire_J_m2": 4.23, "found_by": "learned potentials' searches over translations and the number of the wire's formula units, with the lowest forms relaxed in r²SCAN. The orientation and termination were chosen, and the interface was kept sharp."}, "in_the_perfect_crystal": [{"defect": "Sb in place of Si, with one Si vacancy", "searched": {"PET-MAD": {"starts": 42, "forms": 11, "paths": 18}, "r²SCAN": {"forms": 3, "paths": 2}}, "forms": [{"form": "A", "Sb": {"neighbours_A": {"Mo": [2.64, 2.64, 2.64, 2.64, 2.77], "Si": [2.78, 2.78, 2.78, 2.78, 3.22, 3.22, 3.22, 3.22]}, "next_atom_beyond_those_A": 3.99, "Voronoi_volume_A3": 16.2, "from_the_nearest_Si_site_A": 0.15, "Bader_charge_e": -0.09}, "emptiest_Si_site_before_it_was_emptied": {"neighbours_A": {"Si": [2.58, 2.63, 2.63, 2.63, 2.63, 3.2, 3.2, 3.2, 3.2], "Mo": [2.6, 2.6, 2.6, 2.6, 2.62]}, "next_atom_beyond_those_A": 4.11, "Voronoi_volume_A3": 13.4}, "nearest_atom_to_that_site_now_A": 2.42, "Sb_to_that_A": 2.42, "over_the_lowest_form_eV": {"r²SCAN": 0.0}}, {"form": "B", "Sb": {"neighbours_A": {"Mo": [2.6, 2.62, 2.72, 2.72, 2.86], "Si": [2.67, 2.67, 2.76, 2.82, 3.02, 3.02, 3.36, 3.36]}, "next_atom_beyond_those_A": 4.0, "Voronoi_volume_A3": 16.2, "from_the_nearest_Si_site_A": 0.24, "Bader_charge_e": -0.0}, "emptiest_Si_site_before_it_was_emptied": {"neighbours_A": {"Si": [2.58, 2.63, 2.63, 2.63, 2.63, 3.2, 3.2, 3.2, 3.2], "Mo": [2.6, 2.6, 2.6, 2.6, 2.62]}, "next_atom_beyond_those_A": 4.11, "Voronoi_volume_A3": 13.4}, "nearest_atom_to_that_site_now_A": 2.38, "Sb_to_that_A": 2.38, "over_the_lowest_form_eV": {"r²SCAN": 0.11}}, {"form": "C", "Sb": {"neighbours_A": {"Mo": [2.65, 2.66, 2.66, 2.7, 2.7], "Si": [2.68, 2.68, 2.7, 2.74, 2.74, 3.22, 3.22, 3.33]}, "next_atom_beyond_those_A": 4.02, "Voronoi_volume_A3": 14.7, "from_the_nearest_Si_site_A": 0.07, "Bader_charge_e": -0.09}, "emptiest_Si_site_before_it_was_emptied": {"neighbours_A": {"Si": [2.58, 2.63, 2.63, 2.63, 2.63, 3.2, 3.2, 3.2, 3.2], "Mo": [2.6, 2.6, 2.6, 2.6, 2.62]}, "next_atom_beyond_those_A": 4.11, "Voronoi_volume_A3": 13.4}, "nearest_atom_to_that_site_now_A": 2.47, "Sb_to_that_A": 3.14, "over_the_lowest_form_eV": {"r²SCAN": 0.6}}], "main_hops": [{"hop": 1, "between_forms": ["B", "B"], "atoms_that_move_A": [["Sb", 2.14]], "Sb_at_the_top": {"neighbours_A": {"Mo": [2.47, 2.47], "Si": [2.72, 2.72, 2.72, 2.72]}, "next_atom_beyond_those_A": 3.22, "Voronoi_volume_A3": 17.8, "Bader_charge_e": 0.09}, "top_over_its_two_ends_eV": {"r²SCAN": [0.73, 0.73]}, "top_over_the_lowest_form_eV": {"r²SCAN": 0.84}}, {"hop": 2, "between_forms": ["B", "C"], "atoms_that_move_A": [["Si", 2.46]], "Si_at_the_top": {"neighbours_A": {"Si": [2.35, 2.46], "Mo": [2.38, 2.46, 2.67], "Sb": [2.8]}, "next_atom_beyond_those_A": 3.03, "Voronoi_volume_A3": 16.4, "Bader_charge_e": -0.01}, "top_over_its_two_ends_eV": {"r²SCAN": [0.85, 0.37]}, "top_over_the_lowest_form_eV": {"r²SCAN": 0.97}}], "lowest_route_in_any_direction": {"hops_in_a_repeat": 10, "repeat_A": 4.53, "highest_hop": 2, "migration_barrier_eV": {"r²SCAN": 0.97, "PBEsol": 0.97, "RPBE": 0.89}}}], "at_the_interface": [{"defect": "Sb in place of Si, with one Si vacancy", "searched": {"PET-MAD": {"starts": 233, "forms": 214, "paths": 228}, "r²SCAN": {"forms": 20, "paths": 11, "further_tops_looked_at": 14}}, "forms": [{"form": "A", "Sb": {"height_A": -0.85, "neighbours_A": {"N": [2.29]}, "next_atom_beyond_those_A": 2.77, "Voronoi_volume_A3": 19.1, "from_the_nearest_Si_site_A": 1.15, "Bader_charge_e": 0.4}, "emptiest_Si_site_before_it_was_emptied": {"height_A": 0.27, "neighbours_A": {"N": [1.84, 1.94, 1.94], "Ti": [2.41], "Mo": [2.42]}, "next_atom_beyond_those_A": 3.36, "Voronoi_volume_A3": 13.2}, "nearest_atom_to_that_site_now_A": 1.97, "Sb_to_that_A": 2.62, "over_the_lowest_form_eV": {"r²SCAN": 0.0}}, {"form": "B", "Sb": {"height_A": -1.41, "neighbours_A": {"Si": [2.71, 2.75, 2.76, 3.12, 3.2], "Mo": [2.72, 2.76, 2.78, 3.09], "N": [3.0]}, "next_atom_beyond_those_A": 3.43, "Voronoi_volume_A3": 18.7, "from_the_nearest_Si_site_A": 0.57, "Bader_charge_e": 0.09}, "emptiest_Si_site_before_it_was_emptied": {"height_A": 0.32, "neighbours_A": {"N": [1.81, 1.86, 1.87]}, "next_atom_beyond_those_A": 2.48, "Voronoi_volume_A3": 11.9}, "nearest_atom_to_that_site_now_A": 1.86, "Sb_to_that_A": 3.6, "over_the_lowest_form_eV": {"r²SCAN": 0.08}}, {"form": "C", "Sb": {"height_A": -1.79, "neighbours_A": {"Mo": [2.66, 2.66, 2.75, 2.84], "Si": [2.74, 2.78, 2.81, 3.03, 3.11, 3.18, 3.44, 3.45], "N": [3.07]}, "next_atom_beyond_those_A": 3.9, "Voronoi_volume_A3": 18.7, "from_the_nearest_Si_site_A": 0.26, "Bader_charge_e": 0.05}, "emptiest_Si_site_before_it_was_emptied": {"height_A": -2.07, "neighbours_A": {"Mo": [2.55, 2.55, 2.57, 2.58], "Si": [2.55, 2.64, 2.64, 2.64, 2.94, 2.94, 2.98, 3.14, 3.14]}, "next_atom_beyond_those_A": 3.57, "Voronoi_volume_A3": 13.9}, "nearest_atom_to_that_site_now_A": 2.42, "Sb_to_that_A": 2.51, "over_the_lowest_form_eV": {"r²SCAN": 0.8}}, {"form": "D", "Sb": {"height_A": -1.97, "neighbours_A": {"Mo": [2.62, 2.63, 2.73, 2.74], "Si": [2.66, 2.81, 2.84, 2.86, 2.89, 2.99, 3.09]}, "next_atom_beyond_those_A": 3.33, "Voronoi_volume_A3": 17.3, "from_the_nearest_Si_site_A": 0.2, "Bader_charge_e": 0.01}, "emptiest_Si_site_before_it_was_emptied": {"height_A": -2.0, "neighbours_A": {"Si": [2.54, 2.59, 2.61, 2.64], "Mo": [2.57, 2.61, 2.61, 2.62]}, "next_atom_beyond_those_A": 3.19, "Voronoi_volume_A3": 15.6}, "nearest_atom_to_that_site_now_A": 2.45, "Sb_to_that_A": 2.47, "over_the_lowest_form_eV": {"r²SCAN": 1.24}}, {"form": "E", "Sb": {"height_A": -1.65, "neighbours_A": {"Mo": [2.67, 2.67, 2.68, 2.88], "Si": [2.68, 2.74, 2.83, 2.93, 3.11, 3.25, 3.32], "N": [3.1]}, "next_atom_beyond_those_A": 3.39, "Voronoi_volume_A3": 17.6, "from_the_nearest_Si_site_A": 0.39, "Bader_charge_e": 0.07}, "emptiest_Si_site_before_it_was_emptied": {"height_A": -1.98, "neighbours_A": {"Mo": [2.47, 2.51, 2.61, 2.67, 2.7], "Si": [2.53, 2.54, 2.63, 2.8]}, "next_atom_beyond_those_A": 3.16, "Voronoi_volume_A3": 14.3}, "nearest_atom_to_that_site_now_A": 2.26, "Sb_to_that_A": 4.9, "over_the_lowest_form_eV": {"r²SCAN": 1.37}}, {"form": "F", "Sb": {"height_A": -1.66, "neighbours_A": {"Mo": [2.64, 2.68, 2.71, 2.89], "Si": [2.68, 2.73, 2.81, 3.01, 3.06, 3.19], "N": [3.06]}, "next_atom_beyond_those_A": 3.39, "Voronoi_volume_A3": 17.6, "from_the_nearest_Si_site_A": 0.36, "Bader_charge_e": 0.05, "moment_muB": -0.0}, "emptiest_Si_site_before_it_was_emptied": {"height_A": -4.23, "neighbours_A": {"Mo": [2.58, 2.6, 2.61, 2.61, 2.64], "Si": [2.59, 2.61, 2.62, 2.63, 2.64, 3.13, 3.21, 3.22, 3.32]}, "next_atom_beyond_those_A": 4.05, "Voronoi_volume_A3": 13.4}, "nearest_atom_to_that_site_now_A": 2.36, "Sb_to_that_A": 4.71, "over_the_lowest_form_eV": {"r²SCAN": 2.15}}], "main_hops": [{"hop": 1, "between_forms": ["C", "D"], "atoms_that_move_A": [["Sb", 2.33]], "Sb_at_the_top": {"height_A": -2.17, "neighbours_A": {"Mo": [2.49, 2.51, 2.88], "Si": [2.57, 2.7, 2.93, 2.98]}, "next_atom_beyond_those_A": 3.19, "Voronoi_volume_A3": 18.9, "Bader_charge_e": 0.06}, "top_over_its_two_ends_eV": {"r²SCAN": [1.02, 0.58]}, "top_over_the_lowest_form_eV": {"r²SCAN": 1.82}}, {"hop": 2, "between_forms": ["E", "one that isn't listed"], "atoms_that_move_A": [["Si", 2.67], ["Si", 2.49]], "Si_at_the_top": {"height_A": -2.37, "neighbours_A": {"Si": [2.35, 2.49], "Mo": [2.38, 2.41, 2.46, 2.69]}, "next_atom_beyond_those_A": 3.13, "Voronoi_volume_A3": 15.8, "Bader_charge_e": -0.18}, "top_over_the_lowest_form_eV": {"r²SCAN": 2.26}}, {"hop": 3, "between_forms": ["one that isn't listed", "one that isn't listed"], "atoms_that_move_A": [["Si", 2.37]], "Si_at_the_top": {"height_A": -3.07, "neighbours_A": {"Mo": [2.38, 2.4], "Si": [2.4, 2.49]}, "next_atom_beyond_those_A": 2.82, "Voronoi_volume_A3": 15.9, "Bader_charge_e": -0.04}, "top_over_the_lowest_form_eV": {"r²SCAN": 2.31}}, {"hop": 4, "between_forms": ["E", "F"], "atoms_that_move_A": [["Si", 2.34]], "Si_at_the_top": {"height_A": -3.11, "neighbours_A": {"Mo": [2.39, 2.4], "Si": [2.4, 2.49]}, "next_atom_beyond_those_A": 2.8, "Voronoi_volume_A3": 15.9, "Bader_charge_e": -0.03, "moment_muB": -0.01}, "top_over_its_two_ends_eV": {"r²SCAN": [0.99, 0.22]}, "top_over_the_lowest_form_eV": {"r²SCAN": 2.36}}], "lowest_route_along_[-111]": {"hops_in_a_repeat": 24, "repeat_A": {"[-111]": 4.54, "the normal to [-111]": 7.84}, "highest_hop": 4, "migration_barrier_eV": {"r²SCAN": 2.36, "PBEsol": 2.18, "RPBE": 2.28}}, "lowest_route_along_the_normal_to_[-111]": {"hops_in_a_repeat": 24, "repeat_A": {"[-111]": 4.54, "the normal to [-111]": 7.84}, "highest_hop": 4, "migration_barrier_eV": {"r²SCAN": 2.36, "PBEsol": 2.18, "RPBE": 2.28}}}], "result": {"in the perfect crystal": {"migration_barrier_eV": {"r²SCAN": 0.97, "PBEsol": 0.97, "RPBE": 0.89}}, "along [-111]": {"migration_barrier_eV": {"r²SCAN": 2.36, "PBEsol": 2.18, "RPBE": 2.28}}, "along the normal to [-111]": {"migration_barrier_eV": {"r²SCAN": 2.36, "PBEsol": 2.18, "RPBE": 2.28}}, "segregation_energy_eV_negative_if_bound": {"r²SCAN": -1.83, "PBEsol": -1.68, "RPBE": -1.82}, "easiest_top_over_the_lowest_state_in_the_perfect_crystal_eV": {"r²SCAN": 0.53, "PBEsol": 0.5, "RPBE": 0.46}, "easiest_direction_less_the_perfect_crystal_eV": {"r²SCAN": 1.39, "PBEsol": 1.21, "RPBE": 1.39}, "agreement": "The methods agree on the sign. In r²SCAN, PBEsol and RPBE the migration barrier is higher along the interface. They span 0.18 eV, or 13% of the largest.", "with_the_segregation_energy_counted": {"about": "That difference plus the segregation energy is the change in the activation energy of the flux that this defect carries, while it's dilute and in equilibrium with the perfect crystal. A strongly bound one soon fills its sites, and then gains less. Another defect may carry more.", "easiest_direction_less_the_perfect_crystal_eV": {"r²SCAN": -0.44, "PBEsol": -0.48, "RPBE": -0.43}, "agreement": "The methods agree on the sign. In r²SCAN, PBEsol and RPBE that flux has a lower activation energy along the interface. They span 0.05 eV, or 10% of the largest."}, "log10_rates": {"about": "The common logarithm of (kT/h) exp(−E/kT), per second, with that migration barrier as E. The prefactor is assumed, and entropies and correlation are left out, so it may be off by a few powers of ten. It's for a defect that is already there.", "at_100_C": {"easiest direction": {"r²SCAN": -19.0, "PBEsol": -16.6, "RPBE": -17.9, "spread": 2.4}, "perfect crystal": {"r²SCAN": -0.2, "PBEsol": -0.2, "RPBE": 0.9, "spread": 1.1}}, "at_400_C": {"easiest direction": {"r²SCAN": -4.5, "PBEsol": -3.2, "RPBE": -3.9, "spread": 1.3}, "perfect crystal": {"r²SCAN": 5.9, "PBEsol": 5.9, "RPBE": 6.5, "spread": 0.6}}}}, "structures": {"of": "Sb in place of Si, with one Si vacancy, at the interface, relaxed in r²SCAN", "cell_A": [[9.0347, 0.0, 0.0], [4.4959, 7.8367, 0.0], [1.022, 0.5919, 23.6454]], "interface_at_z_A": 11.82, "symbols": "Mo Mo Mo Mo Ti Ti Ti Ti Ti Ti Ti Ti Ti N N N N N N N N N Si Si Si Si Si Si Si Si Mo Mo Mo Mo Mo Mo Mo Mo Mo Mo Mo Mo Mo Mo Mo Mo Mo Mo Mo Mo N N N N N N N N N Ti Ti Ti Ti Ti Ti Ti Ti Ti N N N N N N N N N Ti Ti Ti Ti Ti Ti Ti Ti Ti N N N N N N N N N Mo Mo Si Si Si Si Si Si Si Si Si Si Si Si Si Si Si Si Si Si Si Si Si Si Si Si Si Si Si Si Si Si Si Si Si Si Si Si Si Si Si Si Si Si Sb", "lowest_form_A": [[4.51, 1.83, 22.25], [9.05, 1.76, 21.85], [6.72, 5.64, 22.26], [11.35, 5.63, 22.25], [7.48, 6.09, 19.26], [4.51, 0.9, 19.25], [5.97, 3.5, 19.18], [10.53, 6.09, 19.25], [7.52, 0.87, 19.2], [9.01, 3.48, 19.15], [4.49, 6.07, 19.18], [1.48, 0.88, 19.15], [2.99, 3.49, 19.2], [9.01, 5.1, 20.23], [10.59, 7.89, 20.31], [7.52, 2.63, 20.37], [12.02, 5.24, 20.22], [13.54, 7.84, 20.37], [10.52, 2.62, 20.31], [6.03, 5.24, 20.21], [7.39, 7.9, 20.23], [4.51, 2.61, 20.22], [6.8, 3.04, 22.03], [4.54, 4.38, 22.4], [11.23, 3.02, 22.0], [9.05, 4.55, 21.96], [8.98, 6.95, 22.47], [6.93, 8.21, 21.96], [13.53, 7.01, 22.03], [11.17, 8.22, 22.04], [9.13, 7.04, 0.82], [4.58, 7.04, 0.75], [6.86, 3.1, 0.75], [2.33, 3.1, 0.82], [10.22, 5.07, 3.05], [5.71, 5.06, 3.05], [7.98, 1.14, 3.03], [3.46, 1.14, 3.05], [2.31, 3.09, 5.3], [6.83, 3.09, 5.3], [4.56, 7.01, 5.3], [9.09, 7.02, 5.32], [3.42, 1.14, 7.54], [7.98, 1.15, 7.58], [5.68, 5.04, 7.55], [10.2, 5.03, 7.55], [9.03, 6.99, 9.72], [4.59, 6.93, 9.85], [6.77, 3.16, 9.85], [2.31, 3.09, 9.85], [4.55, 2.84, 12.99], [5.9, 5.17, 13.03], [7.48, 7.9, 13.14], [7.4, 2.74, 13.13], [9.06, 5.18, 13.14], [10.58, 7.88, 13.16], [10.76, 2.75, 13.08], [12.24, 5.16, 12.99], [13.58, 7.68, 13.13], [3.06, 1.72, 14.33], [4.53, 4.38, 14.49], [6.09, 6.99, 14.34], [6.04, 1.68, 14.29], [7.58, 4.43, 14.34], [8.98, 6.95, 14.05], [9.03, 1.75, 14.11], [10.53, 4.42, 14.32], [11.98, 7.02, 14.29], [4.53, 0.87, 15.49], [6.04, 3.5, 15.54], [7.56, 6.13, 15.52], [7.56, 0.9, 15.46], [9.05, 3.48, 15.47], [10.53, 6.12, 15.49], [1.51, 0.9, 15.47], [3.02, 3.5, 15.54], [4.52, 6.12, 15.54], [7.57, 7.84, 16.71], [4.53, 2.66, 16.76], [6.04, 5.25, 16.74], [10.5, 7.84, 16.7], [7.53, 2.61, 16.7], [9.04, 5.29, 16.71], [13.52, 7.86, 16.7], [10.55, 2.63, 16.69], [12.07, 5.23, 16.76], [9.02, 6.98, 17.98], [6.04, 1.74, 17.94], [7.54, 4.36, 17.93], [12.03, 7.0, 17.94], [9.02, 1.75, 17.94], [10.52, 4.36, 17.93], [6.01, 7.0, 17.93], [3.0, 1.75, 17.93], [4.51, 4.36, 17.98], [9.05, 3.44, 12.01], [1.48, 0.93, 12.0], [6.9, 0.52, 0.73], [4.6, 1.8, 0.78], [2.34, 0.53, 0.77], [9.09, 1.78, 0.66], [9.14, 4.39, 0.77], [6.82, 5.71, 0.87], [4.62, 4.43, 0.83], [11.36, 5.73, 0.78], [12.5, 6.38, 3.03], [10.22, 7.67, 3.06], [7.99, 6.38, 3.06], [5.68, 7.67, 3.04], [10.24, 2.45, 3.05], [7.96, 3.74, 3.04], [5.74, 2.45, 3.03], [3.43, 3.74, 3.05], [4.58, 4.4, 5.31], [11.34, 5.7, 5.32], [9.1, 4.4, 5.3], [6.81, 5.7, 5.31], [2.33, 0.49, 5.3], [9.07, 1.78, 5.35], [6.86, 0.49, 5.31], [4.57, 1.79, 5.32], [5.72, 2.42, 7.62], [3.41, 3.73, 7.58], [10.2, 2.43, 7.6], [7.94, 3.74, 7.59], [7.96, 6.36, 7.54], [5.67, 7.65, 7.59], [12.46, 6.38, 7.62], [10.2, 7.66, 7.63], [4.5, 1.76, 9.78], [2.37, 0.4, 9.77], [9.02, 1.75, 9.93], [9.04, 4.49, 9.78], [6.8, 5.69, 9.76], [4.54, 4.39, 9.78], [11.28, 5.66, 9.78], [4.56, 6.13, 12.18], [3.08, 3.54, 12.14], [6.06, 3.53, 12.18], [6.67, 0.38, 10.97]], "top_of_the_easiest_route_A": [[4.51, 1.83, 22.25], [9.05, 1.76, 21.85], [6.72, 5.64, 22.26], [11.35, 5.63, 22.25], [7.48, 6.09, 19.26], [4.51, 0.9, 19.25], [5.97, 3.5, 19.18], [10.53, 6.09, 19.25], [7.52, 0.87, 19.2], [9.01, 3.48, 19.15], [4.49, 6.07, 19.18], [1.48, 0.88, 19.15], [2.99, 3.49, 19.2], [9.01, 5.1, 20.23], [10.59, 7.89, 20.31], [7.52, 2.63, 20.37], [12.02, 5.24, 20.22], [13.54, 7.84, 20.37], [10.52, 2.62, 20.31], [6.03, 5.24, 20.21], [7.39, 7.9, 20.23], [4.51, 2.61, 20.22], [6.8, 3.04, 22.03], [4.54, 4.38, 22.4], [11.23, 3.02, 22.0], [9.05, 4.55, 21.96], [8.98, 6.95, 22.47], [6.93, 8.21, 21.96], [13.53, 7.01, 22.03], [11.17, 8.22, 22.04], [9.16, 7.02, 0.81], [4.61, 7.02, 0.74], [6.89, 3.08, 0.73], [2.35, 3.08, 0.81], [10.27, 5.03, 3.04], [5.76, 5.03, 3.03], [8.03, 1.11, 3.0], [3.51, 1.1, 3.03], [2.39, 3.03, 5.28], [6.87, 3.03, 5.23], [4.64, 6.98, 5.27], [9.15, 6.97, 5.29], [3.53, 1.04, 7.58], [8.08, 1.07, 7.6], [5.72, 5.0, 7.54], [10.38, 5.01, 7.49], [9.2, 6.8, 9.7], [4.66, 6.88, 9.82], [6.81, 3.05, 9.88], [2.34, 3.05, 9.84], [4.5, 2.87, 13.0], [5.87, 5.19, 13.02], [7.48, 7.88, 13.14], [7.37, 2.78, 13.1], [9.09, 5.35, 13.1], [10.43, 7.76, 13.16], [10.68, 2.81, 13.05], [12.21, 5.2, 12.98], [13.53, 7.71, 13.12], [2.99, 1.75, 14.29], [4.5, 4.4, 14.47], [6.04, 7.02, 14.33], [5.99, 1.66, 14.24], [7.58, 4.48, 14.28], [8.83, 7.08, 14.37], [8.97, 1.83, 14.05], [10.51, 4.45, 14.37], [11.96, 7.03, 14.29], [4.5, 0.93, 15.52], [6.01, 3.52, 15.51], [7.48, 6.12, 15.57], [7.52, 0.92, 15.43], [9.01, 3.51, 15.45], [10.51, 6.14, 15.54], [1.46, 0.93, 15.47], [2.99, 3.52, 15.53], [4.49, 6.13, 15.53], [7.53, 7.86, 16.75], [4.48, 2.64, 16.74], [6.01, 5.28, 16.73], [10.49, 7.85, 16.73], [7.5, 2.63, 16.67], [9.01, 5.28, 16.74], [13.48, 7.87, 16.68], [10.51, 2.66, 16.68], [12.04, 5.25, 16.77], [9.0, 6.99, 17.99], [6.02, 1.76, 17.93], [7.52, 4.36, 17.92], [12.02, 7.01, 17.95], [9.0, 1.76, 17.93], [10.51, 4.36, 17.94], [5.98, 7.0, 17.93], [2.98, 1.76, 17.94], [4.5, 4.36, 17.97], [9.03, 3.56, 11.85], [1.47, 0.96, 12.03], [6.92, 0.5, 0.72], [4.63, 1.78, 0.78], [2.37, 0.51, 0.77], [9.11, 1.77, 0.67], [9.16, 4.38, 0.77], [6.86, 5.69, 0.87], [4.64, 4.41, 0.83], [11.39, 5.71, 0.78], [12.55, 6.35, 3.02], [10.27, 7.64, 3.06], [8.03, 6.34, 3.06], [5.74, 7.64, 3.03], [10.28, 2.42, 3.05], [8.02, 3.71, 3.03], [5.79, 2.42, 3.04], [3.48, 3.71, 3.04], [4.65, 4.35, 5.31], [11.41, 5.66, 5.27], [9.14, 4.34, 5.36], [6.9, 5.61, 5.33], [2.41, 0.43, 5.3], [9.12, 1.77, 5.32], [6.94, 0.45, 5.31], [4.64, 1.73, 5.31], [5.87, 2.44, 7.55], [3.52, 3.64, 7.59], [10.35, 2.33, 7.48], [8.8, 3.68, 8.71], [8.06, 6.15, 7.52], [5.78, 7.57, 7.57], [12.58, 6.3, 7.55], [10.3, 7.6, 7.54], [6.99, 0.26, 9.76], [2.39, 0.17, 9.82], [9.0, 1.62, 10.09], [6.96, 5.53, 9.74], [4.62, 4.38, 9.76], [11.39, 5.56, 9.78], [4.54, 6.17, 12.16], [9.58, 6.71, 12.02], [3.02, 3.59, 12.13], [6.04, 3.55, 12.17], [4.6, 1.58, 10.16]]}, "run_times": ["search for forms and paths on the learned potential PET-MAD (140 atoms): 1,621 s on 16 vCPUs (AMD EPYC).", "force constants on the learned potential PET-MAD, from which DFT's optimiser starts, 7 runs (140 atoms): 43 to 254 s each on 8 vCPUs (AMD EPYC, Intel Xeon).", "r²SCAN relaxations of forms, paths and saddles in the DFT code, 8 runs (140 atoms): 11 to 173 s each on one H100.", "search for forms and paths on the learned potential PET-MAD, 12 runs (80 to 140 atoms): 2 to 1,240 s each on 8 vCPUs (AMD EPYC, Intel Xeon).", "r²SCAN single point, with a search for lower electronic states, in the DFT code, 12 runs (140 to 432 atoms): 41 to 74 s each on one H100.", "PBEsol stresses of the perfect crystal, for its lattice, in the DFT code (3 atoms): 20 s on 16 vCPUs (AMD EPYC).", "PBEsol single point, with a search for lower electronic states, in the DFT code, 5 runs (140 to 432 atoms): 23 to 35 s each on one H100.", "RPBE stresses of the perfect crystal, for its lattice, in the DFT code (3 atoms): 19 s on 16 vCPUs (AMD EPYC).", "RPBE single point, with a search for lower electronic states, in the DFT code, 5 runs (140 to 432 atoms): 25 to 40 s each on one H100.", "r²SCAN single point, with a search for lower electronic states, in the DFT code (141 atoms): 39 s on one H200.", "PBEsol single point, with a search for lower electronic states, in the DFT code (141 atoms): 22 s on one H200.", "RPBE single point, with a search for lower electronic states, in the DFT code (141 atoms): 22 s on one H200.", "r²SCAN relaxations of forms, paths and saddles in the DFT code, 5 runs (80 atoms): 200 to 410 s each on 8 vCPUs (AMD EPYC, AMD EPYC 9755).", "r²SCAN single point, with a search for lower electronic states, in the DFT code, 8 runs (80 to 81 atoms): 231 to 424 s each on 8 vCPUs (AMD EPYC, AMD EPYC 9755).", "PBEsol single point, with a search for lower electronic states, in the DFT code, 5 runs (80 to 81 atoms): 78 to 242 s each on 8 vCPUs (AMD EPYC, AMD EPYC 9755).", "RPBE single point, with a search for lower electronic states, in the DFT code, 5 runs (80 to 81 atoms): 99 to 191 s each on 8 vCPUs (AMD EPYC, AMD EPYC 9755).", "r²SCAN relaxation (80 atoms): 69 s on 8 vCPUs (AMD EPYC 9755).", "rev-vdW-DF2 stresses of the perfect crystal, for its lattice, in the DFT code (3 atoms): 36 s on 16 vCPUs (Intel Xeon).", "rev-vdW-DF2 single point, with a search for lower electronic states, in the DFT code, 2 runs (80 to 81 atoms): 112 to 171 s each on 8 vCPUs (AMD EPYC, AMD EPYC 9755).", "r²SCAN relaxation (431 atoms): 15 s on one H100.", "rev-vdW-DF2 single point, with a search for lower electronic states, in the DFT code, 2 runs (431 to 432 atoms): 26 to 34 s each on one H100."]}